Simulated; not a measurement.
{"series": "Si at the Σ5 (210)[001] symmetric tilt boundary of bcc metals", "what_changes": "the host", "about": "These values are gathered from the members' own records, and the series may have further members that aren't given here. A pair of members is compared in the methods that have both. The methods disagree on it if two put it in opposite orders, each by more than any stated margin, and it's otherwise too close to tell if one is within that margin. Signs are counted likewise. A percentage is null where the mean size is within the margin. Agreement between methods doesn't show that they're right.", "quantities": [{"quantity": "segregation energy, in eV: the guest's lowest form at the boundary less its lowest in the bulk, so negative where it's bound", "methods_and_checks": ["r²SCAN relaxations, from a learned potential's search, with the other methods as single points on those structures, scaled to their own lattices. They're at 0 K, with one guest in a small periodic cell. In our tests on 14 cases in metals, twice the area moved the lowest segregation energy by 0.04 eV on average (6% of the mean size, and at most 0.20 eV), and the change in the work of separation by 0.05 eV on average (5% of the mean size, and at most 0.39 eV). Harder searches on other potentials found a form over 0.05 eV lower, in the bulk or at the boundary, in none of 40 random cases, and on the faces in 1 of 40. This sort missed its lab check, of segregation energies in metals. Differences between guests' enthalpies in one metal were off by 0.43 eV, or 139% of their measured size. The median of three of our higher-energy boundaries stood for a polycrystal. Ours is the lowest site's energy at 0 K, while a measurement is made hot, and averages over many sites."], "members": [{"member": "Mo", "r²SCAN": -1.4, "PBEsol": -1.27, "RPBE": -1.35}, {"member": "W", "note": "A form that counts at the boundary moves three or more of the host's atoms by over 0.6 Å in this narrow cell, so its energy may depend on the coverage. ", "r²SCAN": -2.3, "PBEsol": -2.06, "RPBE": -2.14}], "agreement": {"margin": 0.05, "all methods": {"on_each_member's_sign": {"agree": 2, "disagree": 0}, "on_each_pair's_order": {"agree": 1, "disagree": 0}}, "PBEsol against r²SCAN": {"on_each_member's_sign": {"agree": 2, "disagree": 0}, "on_each_pair's_order": {"agree": 1, "disagree": 0}, "mean_difference": 0.185, "mean_absolute_difference_as_percent_of_the_mean_size": 10.0, "mean_absolute_difference_in_changes_between_members_as_percent_of_their_mean_size": 12.2}, "RPBE against r²SCAN": {"on_each_member's_sign": {"agree": 2, "disagree": 0}, "on_each_pair's_order": {"agree": 1, "disagree": 0}, "mean_difference": 0.105, "mean_absolute_difference_as_percent_of_the_mean_size": 5.7, "mean_absolute_difference_in_changes_between_members_as_percent_of_their_mean_size": 12.2}}}, {"quantity": "change in the ideal work of separation, in eV for each guest, when the boundary is parted into two free faces, with the guest in its lowest form on or just under either face", "methods_and_checks": ["r²SCAN relaxations, from a learned potential's search, with the other methods as single points on those structures, scaled to their own lattices. They're at 0 K, with one guest in a small periodic cell. In our tests on 14 cases in metals, twice the area moved the lowest segregation energy by 0.04 eV on average (6% of the mean size, and at most 0.20 eV), and the change in the work of separation by 0.05 eV on average (5% of the mean size, and at most 0.39 eV). Harder searches on other potentials found a form over 0.05 eV lower, in the bulk or at the boundary, in none of 40 random cases, and on the faces in 1 of 40. This sort passed its lab check, of the sign of a guest's effect on cohesion in metals. Most of those measurements are loose, and the size of the change is unchecked."], "members": [{"member": "Mo", "r²SCAN": -0.37, "PBEsol": -0.32, "RPBE": -0.27}, {"member": "W", "note": "A form that counts at the boundary moves three or more of the host's atoms by over 0.6 Å in this narrow cell, so its energy may depend on the coverage. ", "r²SCAN": -0.66, "PBEsol": -0.62, "RPBE": -0.57}], "agreement": {"margin": 0.05, "all methods": {"on_each_member's_sign": {"agree": 2, "disagree": 0}, "on_each_pair's_order": {"agree": 1, "disagree": 0}}, "PBEsol against r²SCAN": {"on_each_member's_sign": {"agree": 2, "disagree": 0}, "on_each_pair's_order": {"agree": 1, "disagree": 0}, "mean_difference": 0.045, "mean_absolute_difference_as_percent_of_the_mean_size": 8.7, "mean_absolute_difference_in_changes_between_members_as_percent_of_their_mean_size": 3.4}, "RPBE against r²SCAN": {"on_each_member's_sign": {"agree": 2, "disagree": 0}, "on_each_pair's_order": {"agree": 1, "disagree": 0}, "mean_difference": 0.095, "mean_absolute_difference_as_percent_of_the_mean_size": 18.4, "mean_absolute_difference_in_changes_between_members_as_percent_of_their_mean_size": 3.4}}}]}